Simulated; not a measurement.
{"subject": "Segregation of S to the Σ9 (221)[1-10] symmetric tilt boundary of Ir (fcc)", "series": ["Guests at the Σ9 (221)[1-10] symmetric tilt boundary of Ir (fcc), in which the guest changes", "S at the grain boundaries of Ir (fcc), in which the boundary changes", "S at the Σ9 (221)[1-10] symmetric tilt boundary of fcc metals, in which the host changes"], "method": "Plane-wave PAW r²SCAN, at a cutoff of 570 eV, with no spin–orbit coupling, zero-point energy or entropy. The periodic cell has 152 sites and one guest for every 0.89 nm² of the boundary, 9.8 Å from its images. Its size is fixed, and its second boundary, whose atoms are held, is 12.5 Å away. The learned potential PET-MAD proposed forms at the boundary from 56 starts. r²SCAN relaxed 7 of those forms, mostly the likeliest to be lowest. The perfect crystal, in a cell of 108 sites, was searched likewise. The starts had the guest both on sites and in holes, and an atom that it replaces goes to the perfect crystal. A guest beside a vacancy wasn't tried, and a large one may lie lower there. Relaxations ran to 0.015 eV/Å, looser than the program's default, on 4 k-points with a Gaussian smearing of 0.25 eV. Each energy is a single point on 28 k-points, at a smearing of 0.15 eV, with a search for lower electronic states, extrapolated to no smearing. In those the program solves a few k-points and interpolates to the rest, which isn't its default, and the search's trials take a coarser mesh. The other cells' meshes are about as dense. The other methods are such single points on r²SCAN's lowest structures, scaled to their own volume of Ir: PBEsol (330 eV, lengths × 0.9959) and RPBE (330 eV, lengths × 1.011). Neighbours are an element's atoms up to 1.25 times as far as its nearest. A segregation energy is a form's energy less that of the guest's lowest form in the perfect crystal, so a negative one means that the boundary binds it. Whether the guest would dissolve or precipitate isn't tested.", "known_errors": "In our tests on 14 cases in metals, twice the area moved the lowest segregation energy by 0.04 eV on average (6% of the mean size, and at most 0.20 eV), and the change in the work of separation by 0.05 eV on average (5% of the mean size, and at most 0.39 eV). Harder searches on other potentials found a form over 0.05 eV lower, in the bulk or at the boundary, in none of 40 random cases, and on the faces in 1 of 40.", "lab_check": "This sort missed its lab check, of segregation energies in metals. Differences between guests' enthalpies in one metal were off by 0.43 eV, or 139% of their measured size. The median of three of our higher-energy boundaries stood for a polycrystal. Ours is the lowest site's energy at 0 K, while a measurement is made hot, and averages over many sites.", "clean_boundary": {"method": "r²SCAN", "crystal": "fcc", "sigma": 9, "disorientation_deg": 38.94, "energy_J_m2": 1.286, "excess_volume_A": 0.3, "work_of_separation_J_m2": 4.45, "roomiest_hole_radius_A": 2.12, "roomiest_hole_radius_in_the_bulk_A": 1.92, "repeat_in_coincidence_cells": 1, "found_by": "A search of 1,811 trials on interatomic potentials, ranked by the learned PET-MAD, varied the grains' slide, the boundary's number of atoms and its repeat, at the crystal's composition. r²SCAN relaxed the lowest candidates, and this is the lowest of those that ended soundly, or the simplest that ties with it."}, "in_the_perfect_crystal": [{"form": "in place of Ir", "r²SCAN": {"site_without_the_guest": {"neighbours": "12 Ir at a mean 2.72 Å", "Voronoi_volume_A3": 14.2}, "guest_off_that_site_A": 0.62, "guest_to_neighbours_A": {"Ir": [2.34, 2.34, 2.34, 2.35, 2.83, 2.83, 2.83, 2.83]}, "guest_Voronoi_volume_A3": 14.2, "largest_move_of_the_host_A": 0.05, "guest_Bader_charge_e": -0.19}}], "at_the_boundary": [{"form": "in place of Ir, on the plane (the roomiest site)", "such_places_per_nm2": 9.02, "r²SCAN": {"site_without_the_guest": {"neighbours": "10 Ir at a mean 2.68 Å", "Voronoi_volume_A3": 15.4}, "guest_off_that_site_A": 1.13, "guest_to_neighbours_A": {"Ir": [2.28, 2.28, 2.29, 2.32]}, "guest_Voronoi_volume_A3": 15.7, "largest_move_of_the_host_A": 0.11, "guest_Bader_charge_e": -0.21, "segregation_energy_eV": -1.55}}, {"form": "interstitial, 0.5 Å from the plane", "such_places_per_nm2": 9.02, "r²SCAN": {"nearest_site_of_the_clean_cell_A": 2.04, "guest_to_neighbours_A": {"Ir": [2.21, 2.26, 2.26, 2.27, 2.37, 2.37]}, "guest_Voronoi_volume_A3": 11.8, "largest_move_of_the_host_A": 0.24, "guest_Bader_charge_e": -0.29, "segregation_energy_eV": -1.41}}, {"form": "in place of Ir, 0.9 Å from the plane", "such_places_per_nm2": 9.02, "r²SCAN": {"site_without_the_guest": {"neighbours": "11 Ir at a mean 2.72 Å", "Voronoi_volume_A3": 15.1}, "guest_off_that_site_A": 1.26, "guest_to_neighbours_A": {"Ir": [2.26, 2.33, 2.33, 2.48, 2.49, 2.76]}, "guest_Voronoi_volume_A3": 15.4, "largest_move_of_the_host_A": 0.09, "guest_Bader_charge_e": -0.24, "segregation_energy_eV": -1.28}}, {"form": "interstitial, 0.9 Å from the plane", "such_places_per_nm2": 9.02, "r²SCAN": {"nearest_site_of_the_clean_cell_A": 1.85, "guest_to_neighbours_A": {"Ir": [2.17, 2.19, 2.2, 2.2, 2.22]}, "guest_Voronoi_volume_A3": 12.6, "largest_move_of_the_host_A": 0.39, "guest_Bader_charge_e": -0.19, "segregation_energy_eV": -1.15}}, {"form": "in place of Ir, 0.8 Å from the plane", "such_places_per_nm2": 9.02, "r²SCAN": {"site_without_the_guest": {"neighbours": "10 Ir at a mean 2.67 Å", "Voronoi_volume_A3": 14.9}, "guest_off_that_site_A": 0.74, "guest_to_neighbours_A": {"Ir": [2.25, 2.28, 2.29, 2.8]}, "guest_Voronoi_volume_A3": 15.5, "largest_move_of_the_host_A": 0.07, "guest_Bader_charge_e": -0.23, "segregation_energy_eV": -0.95}}, {"form": "in place of Ir, 1.9 Å from the plane", "such_places_per_nm2": 9.02, "r²SCAN": {"site_without_the_guest": {"neighbours": "11 Ir at a mean 2.71 Å", "Voronoi_volume_A3": 15.1}, "guest_off_that_site_A": 0.77, "guest_to_neighbours_A": {"Ir": [2.27, 2.3, 2.31, 2.77, 2.82]}, "guest_Voronoi_volume_A3": 15.7, "largest_move_of_the_host_A": 0.09, "guest_Bader_charge_e": -0.22, "segregation_energy_eV": -0.61}}, {"form": "in place of Ir, 3.0 Å from the plane (the tightest site)", "such_places_per_nm2": 9.02, "r²SCAN": {"site_without_the_guest": {"neighbours": "12 Ir at a mean 2.71 Å", "Voronoi_volume_A3": 14.0}, "guest_off_that_site_A": 0.57, "guest_to_neighbours_A": {"Ir": [2.22, 2.43, 2.43, 2.48, 2.48]}, "guest_Voronoi_volume_A3": 14.0, "largest_move_of_the_host_A": 0.14, "guest_Bader_charge_e": -0.21, "segregation_energy_eV": -0.21}}], "lowest_form": {"segregation_energy_eV": {"r²SCAN": -1.55, "PBEsol": -1.48, "RPBE": -1.37}, "agreement": "The methods agree on the sign. In r²SCAN, PBEsol and RPBE the boundary binds the guest. They span 0.18 eV, or 12% of the largest."}, "cohesion": {"method": "The cell is parted at the weakest cut that was found for the clean boundary (others may be as weak) by 13 Å of vacuum, with a dipole correction, and relaxed. The change in the work of separation is the guest's energy on the faces less that in its lowest form at the boundary (Rice and Wang's measure), so a positive one strengthens it and a negative one embrittles it. This is ideal brittle parting, with no plasticity, and it matters only as far as the guest gathers there. r²SCAN relaxed 4 of the potential's forms on the faces.", "lab_check": "This sort passed its lab check, of the sign of a guest's effect on cohesion in metals. Most of those measurements are loose, and the size of the change is unchecked.", "with_the_guest_in_its_lowest_form_on_or_just_under_either_face": {"form": "added, 1.5 Å beyond the outermost plane of a face", "r²SCAN": {"guest_to_neighbours_A": {"Ir": [2.3, 2.3, 2.31]}, "largest_move_of_the_host_A": 0.1, "guest_Bader_charge_e": -0.31, "change_in_work_function_eV": 0.0, "segregation_energy_eV": -5.16}, "change_in_work_of_separation_eV_per_guest": {"r²SCAN": -3.6, "PBEsol": -3.48, "RPBE": -3.45}, "at_this_coverage": {"r²SCAN": {"J_m2": -0.65, "percent_of_the_clean_work": -14.6}}, "agreement": "The methods agree on the sign. In r²SCAN, PBEsol and RPBE it lowers the work of separation of the boundary. They span 0.15 eV, or 4% of the largest."}, "with_the_guest_left_where_that_cut_finds_it": {"form": "1.7 Å beyond the outermost plane of a face, with one Ir site left empty 3.0 Å away", "r²SCAN": {"site_without_the_guest": {"neighbours": "9 Ir at a mean 2.68 Å"}, "guest_off_that_site_A": 3.05, "guest_to_neighbours_A": {"Ir": [2.19, 2.19]}, "largest_move_of_the_host_A": 0.12, "guest_Bader_charge_e": -0.31, "change_in_work_function_eV": 0.1, "segregation_energy_eV": -3.88}, "change_in_work_of_separation_eV_per_guest": {"r²SCAN": -2.33, "PBEsol": -1.97, "RPBE": -2.33}, "at_this_coverage": {"r²SCAN": {"J_m2": -0.42, "percent_of_the_clean_work": -9.5}}, "agreement": "The methods agree on the sign. In r²SCAN, PBEsol and RPBE it lowers the work of this parting, which isn't the easiest. They span 0.36 eV, or 15% of the largest."}}, "structure": {"about": "The lowest form at the boundary, relaxed in r²SCAN, in Å, from the guest outwards. The boundary is normal to z.", "cell": [[5.438, 8.156, 0.0], [-5.438, 8.156, 0.0], [0.0, 0.0, 24.958]], "atoms": "S 0.00 0.00 0.00; Ir 1.41 1.73 -0.43; Ir -1.41 1.73 -0.43; Ir 0.00 1.32 1.87; Ir 0.00 -2.24 0.61; Ir 2.78 -0.49 -1.10; Ir -2.79 -0.49 -1.10; Ir 1.39 -0.91 2.57; Ir -1.39 -0.91 2.57; Ir 1.36 0.87 -2.95; Ir -1.36 0.87 -2.95; Ir 1.37 -2.79 -1.59; Ir -1.38 -2.79 -1.60; Ir 2.75 1.35 1.88; Ir -2.76 1.35 1.88; Ir 2.72 -2.32 0.67; Ir -2.72 -2.32 0.66; Ir 0.00 -1.39 -3.51; Ir 0.00 3.12 -2.31; Ir 1.37 3.66 1.28; Ir -1.37 3.66 1.28; Ir 4.08 1.72 -0.43; Ir -4.09 1.72 -0.43; Ir 0.00 0.45 4.45; Ir 0.00 -3.17 3.17; Ir 2.70 -1.40 -3.56; Ir -2.70 -1.40 -3.56; Ir 2.72 3.13 -2.28; Ir -2.72 3.13 -2.28; Ir 1.35 -4.49 1.26; Ir -1.35 -4.49 1.26; Ir 1.36 2.71 3.81; Ir -1.36 2.71 3.81; Ir 4.08 -0.90 2.53; Ir -4.09 -0.90 2.53; Ir 4.08 0.89 -2.96; Ir -4.09 0.89 -2.96; Ir 2.72 0.46 4.44; Ir -2.73 0.46 4.44; Ir 2.71 -3.17 3.17; Ir -2.72 -3.17 3.17; Ir 0.00 2.23 -4.86; Ir 0.00 -5.01 -2.30; Ir 1.36 -1.81 5.11; Ir -1.36 -1.81 5.11; Ir 1.35 -0.05 -5.47; Ir -1.36 -0.05 -5.47; Ir -1.36 -3.64 -4.18; Ir 1.35 -3.65 -4.18; Ir -1.36 5.35 -1.60; Ir 1.36 5.35 -1.60; Ir 0.00 5.84 0.67; Ir 0.00 4.98 3.18; Ir 2.72 2.24 -4.86; Ir -2.72 2.24 -4.86; Ir 1.36 4.50 -4.19; Ir -1.36 4.50 -4.19; Ir 0.00 -2.29 -6.12; Ir 1.36 1.81 6.37; Ir -1.36 1.82 6.36; Ir 1.36 -5.43 3.81; Ir -1.36 -5.43 3.81; Ir 4.08 -1.82 5.10; Ir -4.08 -1.82 5.10; Ir 4.07 -0.05 -5.49; Ir -4.08 -0.05 -5.49; Ir 0.00 -0.43 7.00; Ir 0.00 4.06 5.73; Ir 0.00 -4.09 5.72; Ir 0.00 -6.82 1.85; Ir 2.71 -2.29 -6.12; Ir -2.72 -2.29 -6.12; Ir 0.00 1.33 -7.38; Ir 2.72 -0.43 7.00; Ir -2.72 -0.43 7.00; Ir 2.72 4.06 5.73; Ir -2.72 4.07 5.74; Ir 0.00 6.75 -3.57; Ir 0.00 -5.91 -4.87; Ir 4.08 1.82 6.37; Ir -4.08 1.82 6.37; Ir 0.00 7.71 -1.06; Ir 1.36 3.62 -6.76; Ir -1.36 3.62 -6.76; Ir 2.71 1.34 -7.39; Ir -2.72 1.34 -7.39; Ir 1.36 -2.72 7.63; Ir -1.36 -2.72 7.63; Ir 1.36 -0.93 -8.06; Ir -1.36 -0.93 -8.06; Ir 1.37 -4.54 -6.75; Ir -1.37 -4.54 -6.75; Ir 0.00 5.86 -6.12; Ir 0.00 -7.70 4.43; Ir 0.00 3.17 8.30; Ir 4.07 -0.93 -8.05; Ir 1.36 0.91 8.93; Ir -1.36 0.91 8.93; Ir -4.08 -0.93 -8.05; Ir 0.00 -3.18 -8.66; Ir 2.72 3.17 8.30; Ir -2.72 3.17 8.30; Ir 1.36 5.44 7.63; Ir -1.36 5.44 7.63; Ir 2.72 -3.18 -8.68; Ir -2.72 -3.18 -8.68; Ir 0.00 -1.37 9.55; Ir 0.00 -4.98 8.30; Ir 1.36 2.70 -9.30; Ir -1.36 2.70 -9.30; Ir 4.08 0.91 8.92; Ir -4.08 0.91 8.92; Ir 0.00 0.43 -9.96; Ir 0.00 4.97 -8.68; Ir 2.72 -1.37 9.55; Ir -2.72 -1.37 9.55; Ir 0.00 -6.82 -7.39; Ir 2.72 0.44 -9.95; Ir -2.72 0.44 -9.96; Ir 0.00 7.72 7.00; Ir 1.36 -5.46 -9.30; Ir 1.36 -1.78 -10.63; Ir -1.36 -1.78 -10.63; Ir -1.36 -5.46 -9.30; Ir 1.36 -3.63 10.20; Ir -1.36 -3.63 10.20; Ir 0.00 2.30 10.88; Ir 1.36 4.52 10.20; Ir -1.36 4.53 10.20; Ir 2.72 2.30 10.88; Ir -2.72 2.30 10.88; Ir 1.36 -0.04 11.44; Ir -1.36 -0.04 11.44; Ir 4.08 -1.78 -10.63; Ir -4.08 -1.78 -10.63; Ir 0.00 6.79 9.55; Ir 0.00 4.04 -11.19; Ir 0.00 -4.12 -11.19; Ir 1.36 1.86 -11.81; Ir -1.36 1.86 -11.81; Ir 4.08 -0.04 11.44; Ir -4.08 -0.04 11.44; Ir 2.72 4.04 -11.19; Ir -2.72 4.04 -11.19; Ir 0.00 -2.22 12.06; Ir 0.00 -5.86 10.88; Ir 2.72 -2.22 12.06; Ir -2.72 -2.22 12.06; Ir 0.00 -7.72 -9.96; Ir 4.08 1.86 -11.81; Ir -4.08 1.86 -11.81; Ir 0.00 5.94 12.06"}, "run_times": ["relaxations with the learned potential PET-MAD, which propose the guest's sites, 3 runs (108 to 152 atoms): 92 to 376 s each on 16 vCPUs (AMD EPYC, Intel Xeon).", "r²SCAN relaxation, 4 runs (108 to 109 atoms): 135 to 284 s each on 8 vCPUs (AMD EPYC).", "r²SCAN single point, with a search for lower electronic states, in the DFT code, 9 runs (108 to 153 atoms): 302 to 2,033 s each on 16 vCPUs (AMD EPYC, Intel Xeon).", "r²SCAN single point, with a search for lower electronic states, in the DFT code (108 atoms): 52 s on one H100.", "PBEsol stresses of the perfect crystal, for its lattice, in the DFT code (1 atoms): 5 s on 16 vCPUs (AMD EPYC).", "PBEsol single point, with a search for lower electronic states, in the DFT code, 2 runs (108 atoms): 139 to 240 s each on 8 vCPUs (AMD EPYC).", "RPBE stresses of the perfect crystal, for its lattice, in the DFT code (1 atoms): 5 s on 16 vCPUs (AMD EPYC).", "RPBE single point, with a search for lower electronic states, in the DFT code, 2 runs (108 atoms): 145 to 187 s each on 8 vCPUs (AMD EPYC).", "r²SCAN relaxation, 8 runs (152 to 153 atoms): 12 to 23 s each on one H200.", "r²SCAN relaxation, 7 runs (152 to 153 atoms): 251 to 480 s each on 16 vCPUs (AMD EPYC, Intel Xeon).", "PBEsol single point, with a search for lower electronic states, in the DFT code, 5 runs (152 to 153 atoms): 21 to 31 s each on one H200.", "RPBE single point, with a search for lower electronic states, in the DFT code, 5 runs (152 to 153 atoms): 24 to 31 s each on one H200.", "r²SCAN single point, with a search for lower electronic states, in the DFT code, 3 runs (152 to 153 atoms): 77 to 83 s each on one H200."]}